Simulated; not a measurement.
{"reaction": "CrO2Cl2 + SiH2Cl2 → CrO2(SiHCl2)Cl + HCl", "what": "Silylation in the gas: the SiHCl2 of SiH2Cl2 takes the place of Cl on Cr, and that leaves with its H.", "about": "One reaction of two uncharged molecules in the gas. The first is a precursor for atomic layer or chemical vapour deposition, a fragment of one or the product of its earlier exchanges, and the other a co-reactant, etchant, by-product or radical that it may meet. Such reactions run where doses overlap, and are only analogues of those on a surface. The reaction was listed by rule, so the same pair may react faster in another way, and its molecules may never have been made. Each is taken as a monomer, though some, such as BH3 and many of Al's, dimerise. Formulas show which atoms are joined, and no multiple bonds.", "method": {"program": "PySCF 2.15.1, in Gaussian basis sets with density fitting. Elements beyond Kr have scalar-relativistic core potentials, and lighter ones no relativity.", "search": "The learned potential OrbMol-v2 searched each molecule's shapes, conformers and spins. It sought the path from random guesses with the bonds half made, and by drawing the free molecules together, and followed each saddle down on both sides. Isomers of one complex are taken to interconvert freely.", "structures": "The lowest few forms of each molecule and the lowest path's saddles were relaxed in ωB97X-D3(BJ), in def2-TZVP with def2-SVP on C and H. So were that path's intermediates, and the reactants' complex and the deepest one where the potential binds them by over 34 kJ/mol, in one whole spin. That functional also gave the harmonic vibrations (by finite differences), the dipoles, the Mayer bond orders and the Hirshfeld charges, whose free atoms are spherical, spin-restricted Hartree–Fock ones.", "energies": "Single points on those structures in def2-TZVPD, with no counterpoise correction. ωB97M-V is the main method, and each molecule has the spin that is lowest in it. Open shells are unrestricted, and so is a singlet saddle, pair's complex or molecule with a partly filled d shell, where ωB97X-D3(BJ) finds that lower. Those states were tested for stability only in that functional, from which the others start. The d⁰ molecules of Cr, Ru and Os were tested too, unless a doubt says otherwise, but are taken as open shells only where all four functionals prefer that by 8 kJ/mol or more, since exact exchange favours it. Other singlet molecules are restricted and untested. r²SCAN has no exact exchange, and usually puts barriers too low. Spin–orbit coupling is left out, but for the levels of free O, OH and halogen atoms, which are from separate first-order PBE0 runs in our DFT code.", "CCSD(T)": "On restricted Hartree–Fock orbitals with a frozen core, in def2-TZVPP, plus MP2's change on going to def2-QZVPP. It isn't extrapolated to a complete basis. Transition metals' outer s and p shells, and the d shells of Ga to Br and In to I, are correlated in these valence bases with no counterpoise correction, which overbinds their saddles and complexes (by up to 26 kJ/mol, or 39%, in a few tests in MP2).", "thermal_terms": "Ideal gases at 1 bar, of rigid rotors with unscaled harmonic vibrations, each in one conformer. The entropy of modes under about 100 cm⁻¹ is damped by Grimme's formula. All the methods share these terms."}, "known_errors": ["Against measurements on small molecules, ωB97M-V missed three of our five marks. Its reaction enthalpies are off by 7 kJ/mol on average (8%) in 27 cases with no transition metal, which passed, and by 20 (24%) in 14 with one, which missed. Its 16 rates of abstraction are off threefold on average, which passed. Its 12 other rates are off twentyfold, and their changes between like cases by 106%, which missed. The worst are its only two of transition metals: Ti(NMe2)4 with NH3 is ten million times too slow, for no known reason, and Fe(CO)4 with H2, which changes spin, 20,000 times too fast. Its 20 activation energies are off by 7 kJ/mol (42%), which missed. In that order CCSD(T), which lacks that Ti case, is off by 6%, 16%, elevenfold, eightfold and 21%. Four more cases have no calculated rate. Nearly all the rates are of silanes and germanes, and none is of Mo, W, Ru, Rh or Ir, nor of an exchange between centres, a silylation, an addition to an oxo or a transfer of O.", "In 47 random cases with a rate, most of them small, a separate search from other random starts gave one over ten times higher in 1 (2%), by 300,000 times, and over ten times lower in 2.", "DFT refines only the potential's lowest saddle for a stage, unless that fails. "], "molecules": {"CrO2Cl2": {"spin": "singlet", "reacting_bonds": ["Cr–Cl 2.11 Å, order 1.05"], "charges_e": ["Cr +0.70"], "dipole_D": 0.34, "symmetry_number": 2}, "SiH2Cl2": {"spin": "singlet", "reacting_bonds": ["H–Si 1.47 Å, order 0.94"], "dipole_D": 1.23, "symmetry_number": 2}, "CrO2(SiHCl2)Cl": {"spin": "singlet", "reacting_bonds": ["Cr–Si 2.37 Å, order 0.79"], "charges_e": ["Cr +0.58"], "dipole_D": 1.01, "symmetry_number": 1}, "HCl": {"spin": "singlet", "reacting_bonds": ["H–Cl 1.28 Å, order 0.99"], "dipole_D": 1.26, "symmetry_number": 1}}, "reaction_enthalpy_at_298_K_kJ_mol": {"ωB97M-V": 23.9, "PW6B95-D3(BJ)": 38.1, "PBE0-D3(BJ)": 39.3, "r²SCAN-D4": 69.9, "CCSD(T)": 31.4, "range": "46.0 kJ/mol, 114% of their mean size", "signs": "agree"}, "of_which_zero_point_kJ_mol": -7.0, "reaction_entropy_at_298_K_J_mol_K": -7.0, "ωB97M-V_reaction_free_energy_at_1_bar_kJ_mol": {"100 °C": 27.4, "200 °C": 29.2, "300 °C": 30.9, "400 °C": 32.8}, "paths": [{"whole_spin": "singlet", "tries": 192, "path": "The lowest found, which DFT didn't confirm whole, so it has no rate. A lower one may exist.", "stages": [{"no_saddle_in_DFT": "The potential has one between the reactants' complex and the products' complex. DFT converged one from it, but its descents didn't reach those minima.", "electronic_energy_of_the_potentials_saddle_over_the_free_reactants_kJ_mol": {"ωB97M-V": 135.9, "PW6B95-D3(BJ)": 132.1, "PBE0-D3(BJ)": 122.9, "r²SCAN-D4": 129.7, "range": "13.0 kJ/mol, 10% of their mean size", "signs": "agree"}}]}], "doubts": ["Some of these results are doubtful; see the notes after them."], "notes_on_the_results": {"doubts": ["In ωB97X-D3(BJ) CrO2(SiHCl2)Cl has a singlet form at least 218 kJ/mol lower, in which a new Si–O bond has formed, so it may not last."]}, "run_times": ["search over shapes, conformers and spins, with the learned potential OrbMol-v2, 4 runs (2 to 8 atoms): 10 to 19 s each on 4 vCPUs (AMD EPYC, Intel Xeon).", "ωB97X-D3(BJ) relaxations and vibrations, and single points in four functionals, in PySCF, 4 runs (5 to 8 atoms): 191 to 5,184 s each on 8 vCPUs (AMD EPYC, Intel Xeon).", "ωB97X-D3(BJ) relaxations and vibrations, and single points in four functionals, in PySCF, 2 runs (2 to 5 atoms): 8 to 66 s each on 4 vCPUs (AMD EPYC).", "search for a reaction's path, with the learned potential OrbMol-v2, 2 runs (10 atoms): 360 to 403 s each on 16 vCPUs (AMD EPYC).", "ωB97X-D3(BJ) saddle search and vibrations, and single points in four functionals, in PySCF (10 atoms): 6,359 s on 16 vCPUs (AMD EPYC).", "CCSD(T) in a triple-zeta basis, and MP2 in that and a quadruple-zeta one, in PySCF (5 atoms): 278 s on 8 vCPUs (AMD EPYC).", "CCSD(T) in a triple-zeta basis, and MP2 in that and a quadruple-zeta one, in PySCF, 2 runs (2 to 5 atoms): 4 to 63 s each on 4 vCPUs (AMD EPYC).", "CCSD(T) in a triple-zeta basis, and MP2 in that and a quadruple-zeta one, in PySCF (8 atoms): 1,489 s on 16 vCPUs (AMD EPYC)."]}